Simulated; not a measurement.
{"series": "Wet etching by peracetic acid with HF, as an oxidant, with 3 further water molecules: Si–H, with SiH₃ or OSiH₃ on the centre", "what_changes": "the number of OSiH₃ groups on the centre", "about": "These values are gathered from the members' own records, and the series may have further members that aren't given here. A pair of members is compared in the methods that have both. The methods disagree on it if two put it in opposite orders, each by more than any stated margin, and it's otherwise too close to tell if one is within that margin. Signs are counted likewise. A percentage is null where the mean size is within the margin. Agreement between methods doesn't show that they're right.", "quantities": [{"quantity": "the free-energy barrier at 25 °C, in kJ/mol, as the largest rise from the separate reactants, their complex or an intermediate", "methods_and_checks": ["Each cluster is a free molecule, whose name gives the bond that breaks after a dash, or as atoms 1 and 2 of its SMILES, and one step's rate isn't a film's etch rate. The functionals' values are def2-TZVPD single points by PySCF 2.15.1, in SMD water unless another continuum is named, on B3LYP-D4's structures, which a learned potential proposed, and with B3LYP-D4's vibrations. Any CCSD(T) is Psi4 1.11's DLPNO, with MP2's correction to the basis limit and ωB97M-V's solvation. The separate reactants are the cluster alone, and the etchant with its waters, each at 1 mol/L but for water, which is pure. Every method's barrier is along the path whose top is the lowest found by ωB97M-V, though it may start from a minimum beside that path, and every method's highest free energy is on that same path, which needn't be the lowest by the other methods. These calculations missed their check against measurements. ωB97M-V's barriers are 13 kJ/mol (17%) off on average for molecules in water, and order 49 of 53 clearly different pairs rightly, but its differences are about as far off as the measured ones are large. Against films' etch rates it's 27 kJ/mol (30%) off for Si, Ge and their compounds, and 44 (54%) too low for metals' oxides. It orders only 24 of 35 clear pairs of films rightly, and wrongly makes nitride faster than silica in dilute HF, and Ge slower than Si in H₂O₂.", "In our oxidations by peroxides, ωB97M-V is on average 14 kJ/mol (about 12% of the barrier) above CCSD(T) at 100 highest saddles whose O–O is over 1.7 Å, by up to 49, but on average level with it at 292 shorter ones. So a barrier with a long O–O is probably too high, and its choice between two mechanisms with unlike O–O lengths is unreliable.", "The products' complex is the lowest oxidised form that was found, which may lie further steps beyond the last saddle.", "The etchant's parts start together, and the cost of bringing them together from a dilute bath is left out."], "members": [{"member": "Si(SiH₃)₃–H", "note": "Oxidation in one step. Its zero leaves out the coming together of C₂H₄O₃ and HF from a dilute bath, whose free energy is +7 kJ/mol by ωB97M-V at 1 mol/L, from three waters round each. Its record lists a doubt.", "ωB97M-V": 140.5, "PBE0-D3(BJ)": 107.1, "r²SCAN-D4": 74.8, "LC-ωPBE-D3(BJ)": 157.0, "ωB97M-V in C-PCM": 147.6}, {"member": "Si(OSiH₃)(SiH₃)₂–H", "note": "Oxidation in several steps. Its zero leaves out the coming together of C₂H₄O₃ and HF from a dilute bath, whose free energy is +7 kJ/mol by ωB97M-V at 1 mol/L, from three waters round each.", "ωB97M-V": 109.5, "PBE0-D3(BJ)": 93.5, "r²SCAN-D4": 68.3, "LC-ωPBE-D3(BJ)": 119.6, "ωB97M-V in C-PCM": 120.3}, {"member": "Si(OSiH₃)₂(SiH₃)–H", "note": "Oxidation in several steps. Its zero leaves out the coming together of C₂H₄O₃ and HF from a dilute bath, whose free energy is +7 kJ/mol by ωB97M-V at 1 mol/L, from three waters round each.", "ωB97M-V": 105.0, "PBE0-D3(BJ)": 87.6, "r²SCAN-D4": 57.9, "LC-ωPBE-D3(BJ)": 116.6, "ωB97M-V in C-PCM": 112.6}, {"member": "Si(OSiH₃)₃–H", "note": "Oxidation in several steps. Its zero leaves out the coming together of C₂H₄O₃ and HF from a dilute bath, whose free energy is +7 kJ/mol by ωB97M-V at 1 mol/L, from three waters round each.", "ωB97M-V": 114.9, "PBE0-D3(BJ)": 96.1, "r²SCAN-D4": 65.2, "LC-ωPBE-D3(BJ)": 127.1, "ωB97M-V in C-PCM": 121.9}], "agreement": {"margin": 4.0, "all methods": {"on_each_member's_sign": {"agree": 4, "disagree": 0}, "on_each_pair's_order": {"agree": 4, "disagree": 0, "too_close_to_tell": 2}}, "PBE0-D3(BJ) against ωB97M-V": {"on_each_member's_sign": {"agree": 4, "disagree": 0}, "on_each_pair's_order": {"agree": 5, "disagree": 0, "too_close_to_tell": 1}, "mean_difference": -21.4, "mean_absolute_difference_as_percent_of_the_mean_size": 18.2, "mean_absolute_difference_in_changes_between_members_as_percent_of_their_mean_size": 47.9}, "r²SCAN-D4 against ωB97M-V": {"on_each_member's_sign": {"agree": 4, "disagree": 0}, "on_each_pair's_order": {"agree": 5, "disagree": 0, "too_close_to_tell": 1}, "mean_difference": -50.9, "mean_absolute_difference_as_percent_of_the_mean_size": 43.3, "mean_absolute_difference_in_changes_between_members_as_percent_of_their_mean_size": 68.0}, "LC-ωPBE-D3(BJ) against ωB97M-V": {"on_each_member's_sign": {"agree": 4, "disagree": 0}, "on_each_pair's_order": {"agree": 5, "disagree": 0, "too_close_to_tell": 1}, "mean_difference": 12.6, "mean_absolute_difference_as_percent_of_the_mean_size": 10.7, "mean_absolute_difference_in_changes_between_members_as_percent_of_their_mean_size": 17.7}, "ωB97M-V in C-PCM against ωB97M-V": {"on_each_member's_sign": {"agree": 4, "disagree": 0}, "on_each_pair's_order": {"agree": 5, "disagree": 0, "too_close_to_tell": 1}, "mean_difference": 8.12, "mean_absolute_difference_as_percent_of_the_mean_size": 6.9, "mean_absolute_difference_in_changes_between_members_as_percent_of_their_mean_size": 10.6}}}, {"quantity": "the path's highest free energy above the separate reactants at 25 °C, in kJ/mol", "methods_and_checks": ["Each cluster is a free molecule, whose name gives the bond that breaks after a dash, or as atoms 1 and 2 of its SMILES, and one step's rate isn't a film's etch rate. The functionals' values are def2-TZVPD single points by PySCF 2.15.1, in SMD water unless another continuum is named, on B3LYP-D4's structures, which a learned potential proposed, and with B3LYP-D4's vibrations. Any CCSD(T) is Psi4 1.11's DLPNO, with MP2's correction to the basis limit and ωB97M-V's solvation. The separate reactants are the cluster alone, and the etchant with its waters, each at 1 mol/L but for water, which is pure. Every method's barrier is along the path whose top is the lowest found by ωB97M-V, though it may start from a minimum beside that path, and every method's highest free energy is on that same path, which needn't be the lowest by the other methods. These calculations missed their check against measurements. ωB97M-V's barriers are 13 kJ/mol (17%) off on average for molecules in water, and order 49 of 53 clearly different pairs rightly, but its differences are about as far off as the measured ones are large. Against films' etch rates it's 27 kJ/mol (30%) off for Si, Ge and their compounds, and 44 (54%) too low for metals' oxides. It orders only 24 of 35 clear pairs of films rightly, and wrongly makes nitride faster than silica in dilute HF, and Ge slower than Si in H₂O₂.", "In our oxidations by peroxides, ωB97M-V is on average 14 kJ/mol (about 12% of the barrier) above CCSD(T) at 100 highest saddles whose O–O is over 1.7 Å, by up to 49, but on average level with it at 292 shorter ones. So a barrier with a long O–O is probably too high, and its choice between two mechanisms with unlike O–O lengths is unreliable.", "The products' complex is the lowest oxidised form that was found, which may lie further steps beyond the last saddle.", "The etchant's parts start together, and the cost of bringing them together from a dilute bath is left out."], "members": [{"member": "Si(SiH₃)₃–H", "ωB97M-V": 140.5, "PBE0-D3(BJ)": 107.1, "r²SCAN-D4": 74.8, "LC-ωPBE-D3(BJ)": 157.0, "ωB97M-V in C-PCM": 147.6}, {"member": "Si(OSiH₃)(SiH₃)₂–H", "ωB97M-V": 109.5, "PBE0-D3(BJ)": 93.5, "r²SCAN-D4": 68.3, "LC-ωPBE-D3(BJ)": 119.6, "ωB97M-V in C-PCM": 120.3}, {"member": "Si(OSiH₃)₂(SiH₃)–H", "ωB97M-V": 105.0, "PBE0-D3(BJ)": 87.6, "r²SCAN-D4": 57.9, "LC-ωPBE-D3(BJ)": 116.6, "ωB97M-V in C-PCM": 112.6}, {"member": "Si(OSiH₃)₃–H", "ωB97M-V": 114.9, "PBE0-D3(BJ)": 96.1, "r²SCAN-D4": 65.2, "LC-ωPBE-D3(BJ)": 127.1, "ωB97M-V in C-PCM": 121.9}], "agreement": {"margin": 4.0, "all methods": {"on_each_member's_sign": {"agree": 4, "disagree": 0}, "on_each_pair's_order": {"agree": 4, "disagree": 0, "too_close_to_tell": 2}}, "PBE0-D3(BJ) against ωB97M-V": {"on_each_member's_sign": {"agree": 4, "disagree": 0}, "on_each_pair's_order": {"agree": 5, "disagree": 0, "too_close_to_tell": 1}, "mean_difference": -21.4, "mean_absolute_difference_as_percent_of_the_mean_size": 18.2, "mean_absolute_difference_in_changes_between_members_as_percent_of_their_mean_size": 47.9}, "r²SCAN-D4 against ωB97M-V": {"on_each_member's_sign": {"agree": 4, "disagree": 0}, "on_each_pair's_order": {"agree": 5, "disagree": 0, "too_close_to_tell": 1}, "mean_difference": -50.9, "mean_absolute_difference_as_percent_of_the_mean_size": 43.3, "mean_absolute_difference_in_changes_between_members_as_percent_of_their_mean_size": 68.0}, "LC-ωPBE-D3(BJ) against ωB97M-V": {"on_each_member's_sign": {"agree": 4, "disagree": 0}, "on_each_pair's_order": {"agree": 5, "disagree": 0, "too_close_to_tell": 1}, "mean_difference": 12.6, "mean_absolute_difference_as_percent_of_the_mean_size": 10.7, "mean_absolute_difference_in_changes_between_members_as_percent_of_their_mean_size": 17.7}, "ωB97M-V in C-PCM against ωB97M-V": {"on_each_member's_sign": {"agree": 4, "disagree": 0}, "on_each_pair's_order": {"agree": 5, "disagree": 0, "too_close_to_tell": 1}, "mean_difference": 8.12, "mean_absolute_difference_as_percent_of_the_mean_size": 6.9, "mean_absolute_difference_in_changes_between_members_as_percent_of_their_mean_size": 10.6}}}]}